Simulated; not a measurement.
{"property": "nucleation of a metal on a surface: a small cluster, flat against heaped", "metal": "Ru", "atoms": 3, "substrate": "hydroxylated α-Al₂O₃(0001), with 15.3 bridging OH per nm²", "series": ["Ru clusters on hydroxylated α-Al₂O₃(0001), with 15.3 bridging OH per nm², by the number of atoms", "Clusters of 3 atoms on hydroxylated α-Al₂O₃(0001), with 15.3 bridging OH per nm², by the metal", "Clusters of 3 Ru atoms, by the substrate"], "slab": "The slab was cut from the bulk crystal, with 4 Al–O₃–Al layers, of which the lowest is held. Each outer Al was replaced by three H. Its back is bare and relaxed. Its cell has 154 atoms.", "method": "Plane-wave PAW DFT, with a dipole correction, a 2×2 k-mesh and 0.03 eV of Gaussian smearing, from which the energies are extrapolated to none. r²SCAN+rVV10 (cutoff 570 eV) chose the structures. PBEsol (510 eV) and rev-vdW-DF2 (510 eV) relaxed those again wherever they give a value, with no wider search. All are on r²SCAN+rVV10's lattice. In the DFT code each final energy had a search for lower electronic states with collinear spins, which doesn't try every magnetic order. There is no spin–orbit, zero-point or thermal term, and no vibrations were calculated. The free atom is in each method's lowest state, which needn't be the real atom's.", "search": "The learned potentials PET-MAD-S v1.6.0 and PET-OMat-S v1.0.0 (with D3) and a third one relaxed 390 random, grown and altered starts, and any that split or came within 4.3 Å of its periodic image was dropped. r²SCAN+rVV10 at 450 eV on a 1×1 k-mesh shifted off Γ began to relax 18 of their low structures, and went on with 8, of which 4 had the full settings. A potential also chose some of the relaxations' steps, but every structure here ends on DFT's own forces (at most 0.06 eV/Å, or 0.08 in the other relaxed methods).", "definitions": "A cluster is heaped if an atom sits on top of others, or stands over 1.2 Å above one and clearly further from the slab, so an upright one counts. Any other is called flat, and can be tilted, puckered or even three-dimensional. Either may be a saddle. One under which a bond of the slab has parted counts apart, as reacted. Reactions, alloying and defects weren't searched for. But for their difference, the energies are of the lower of flat and heaped, and a positive binding is a gain.", "known_errors": "This method missed our own marks against measurements. In r²SCAN+rVV10, dimers' binding on metals had a median error of 47% (0.09 eV; always guessing the measured median gives 34%), too strong in 6 of 14, with the right sign in 10 of 11 changes over 0.1 eV. Lone atoms' binding, nearly all on metals, had a median error of 26% (0.53 eV; always guessing the measured median gives 15%), too strong in 21 of 26, with the right sign in 48 of 62 changes over 0.1 eV. Whether the flat cluster of six is the lower gave the observed wetting in 50 of 59 pairs, and wrongly said 'wets' in 9 and 'does not wet' in 0, while guessing that metals alone are wetted gets 50. No nitride, silica or passivated face was among these. A search of twice the effort from another seed, on 25 random pairs of this sort, ended over 0.1 eV lower for 8 of 129 structures and as much higher for 1 (by at most 1.2 eV, or 11% of that one's binding against free atoms). It found 6 forms that the first hadn't, and missed 3. With a denser mesh (and a metal one layer thicker) or a wider sheet, the binding per atom of 12 clusters of four against free atoms moved by at most 0.09 eV (2%). Heaped less flat moved by at most 0.11 eV (10% of its mean size), but for one case whose new search missed the lowest heap, by 2.0 eV.", "doubts": ["Some of these results are doubtful; see the notes after them."], "energies_eV": {"heaped less flat, for the whole cluster (positive if flat is lower)": {"r²SCAN+rVV10": -1.06, "PBEsol": -0.36, "rev-vdW-DF2": -0.31}, "binding per atom, against lone adatoms": {"r²SCAN+rVV10": 1.83, "PBEsol": 2.54, "rev-vdW-DF2": 2.31}, "binding of the last atom, against a lone adatom": {"r²SCAN+rVV10": 2.88, "PBEsol": 3.47, "rev-vdW-DF2": 3.11}, "energy per atom over the bulk metal": {"r²SCAN+rVV10": 3.84, "PBEsol": 4.31, "rev-vdW-DF2": 4.02}, "binding per atom, against free atoms": {"r²SCAN+rVV10": 2.83, "PBEsol": 3.46, "rev-vdW-DF2": 3.14}}, "agreement_on_the_sign": {"heaped less flat, for the whole cluster (positive if flat is lower)": "all 3 methods agree", "binding per atom, against lone adatoms": "all 3 methods agree"}, "structures_in_r²SCAN+rVV10": {"surface_cell_ang": [[12.58, 0.0], [-6.29, 10.89]], "flat": {"shape": "planar", "raised_atoms": 0, "distances_between_neighbours_ang": [2.18, 2.18], "each_atom's_nearest_in_the_slab_ang": ["H 2.30, H 2.48", "O 2.20, H 2.37", "O 2.32, H 2.56, H 2.63"], "heights_over_the_clean_slab's_highest_atom_but_H_ang": [2.95, 2.17, 2.27], "largest_move_of_a_slab_atom_but_H_ang": 0.11, "bader_charge_e": 0.04, "atoms'_Hirshfeld_moments_muB": [-1.0, 1.6, -2.5], "moment_of_the_cell_muB": -2.0, "highest_filled_and_lowest_empty_level_on_the_mesh_from_the_vacuum_eV": [-4.07, -3.42], "binding_within_the_cluster_lifted_off_and_frozen_eV": 5.39, "binding_of_that_frozen_cluster_to_the_slab_eV": 2.05, "distance_to_its_periodic_image_ang": 9.0, "atoms_from_its_middle_ang": ["Ru 0.17 0.42 0.49", "Ru 1.74 -0.88 -0.29", "Ru -1.90 0.46 -0.19"], "nearest_slab_atoms_ang": ["O 2.32 -0.62 -2.40", "H 0.66 1.20 -1.62", "O -2.16 0.93 -2.45", "H -0.21 -0.80 -1.64", "H -1.42 1.56 -2.54", "H 3.05 0.03 -2.44", "H -2.54 -2.01 -1.64", "H 1.92 -3.57 -1.63", "O -0.27 -1.09 -2.58", "H -3.51 2.71 -1.61", "H -4.66 0.79 -1.60", "O 1.56 -3.27 -2.47", "O 0.61 1.38 -2.58", "O -2.93 -1.72 -2.47", "Al -1.81 -0.63 -3.40"]}, "heaped": {"shape": "planar", "raised_atoms": 2, "distances_between_neighbours_ang": [2.3, 2.32, 2.42], "each_atom's_nearest_in_the_slab_ang": ["H 3.62", "H 3.13, H 3.41", "O 2.23, H 2.31, O 2.39, H 2.49"], "heights_over_the_clean_slab's_highest_atom_but_H_ang": [3.9, 3.64, 1.85], "largest_move_of_a_slab_atom_but_H_ang": 0.16, "bader_charge_e": -0.04, "atoms'_Hirshfeld_moments_muB": [3.0, 2.9, 1.8], "moment_of_the_cell_muB": 8.0, "highest_filled_and_lowest_empty_level_on_the_mesh_from_the_vacuum_eV": [-3.7, -2.73], "binding_within_the_cluster_lifted_off_and_frozen_eV": 6.56, "binding_of_that_frozen_cluster_to_the_slab_eV": 1.93, "distance_to_its_periodic_image_ang": 10.3, "atoms_from_its_middle_ang": ["Ru -0.44 -1.06 0.77", "Ru 0.24 1.25 0.51", "Ru 0.20 -0.19 -1.28"], "nearest_slab_atoms_ang": ["O 0.94 0.77 -3.15", "H -1.66 0.76 -2.28", "O 0.27 -1.83 -3.02", "H 0.80 -2.34 -2.39", "O -1.65 0.36 -3.17", "H 1.68 1.41 -3.07", "H -0.44 2.55 -2.26", "Al 1.36 -0.76 -4.08", "H 3.01 -1.01 -2.28", "H -1.98 -1.71 -3.03"]}}, "lone_adatom": {"binding_against_the_free_atom_eV": {"r²SCAN+rVV10": 1.01, "PBEsol": 0.92, "rev-vdW-DF2": 0.83}, "in_r²SCAN+rVV10": {"each_atom's_nearest_in_the_slab_ang": ["O 2.36, O 2.38, H 2.40, H 2.61"], "heights_over_the_clean_slab's_highest_atom_but_H_ang": [2.0], "largest_move_of_a_slab_atom_but_H_ang": 0.12, "bader_charge_e": 0.0, "atoms'_Hirshfeld_moments_muB": [3.7], "moment_of_the_cell_muB": 4.0, "highest_filled_and_lowest_empty_level_on_the_mesh_from_the_vacuum_eV": [-3.62, -2.26]}}, "free_atom's_unpaired_electrons": {"r²SCAN+rVV10": 4.0, "PBEsol": 4.0, "rev-vdW-DF2": 4.0, "HSE06+D3(BJ)": 4.0}, "bulk_metal_cohesive_energy_eV": {"r²SCAN+rVV10": 6.67, "PBEsol": 7.77, "rev-vdW-DF2": 7.16}, "clean_slab_in_r²SCAN+rVV10": {"band_edges_from_the_vacuum_on_a_3x3_mesh_through_Gamma_eV": [-5.57, -0.57]}, "other_runs": "Those of the lone adatom, the clean slab and the other references are in this pair's record of two atoms, and each smaller cluster's in its own.", "notes_on_the_results": {"doubts": ["With 1 Ru a reacted structure lies lower in r²SCAN+rVV10, so the intact ones that the energies use are only metastable."]}, "run_times": ["relaxations with a learned potential, and not DFT, 4 runs (157 atoms): 1 to 18 s each on one shared H100.", "search for a cluster's structures on the learned potential PET-MAD-S v1.6.0 (157 atoms): 1,358 s on 8 vCPUs (AMD EPYC).", "search for a cluster's structures on the learned potential PET-OMat-S v1.0.0 (157 atoms): 2,437 s on 8 vCPUs (AMD EPYC).", "r²SCAN+rVV10 points of a first look at a cluster, in the DFT code, 8 runs (157 atoms): 331 to 1,382 s each on 8 vCPUs (AMD EPYC, Intel Xeon).", "r²SCAN+rVV10 points of a first look at a cluster (first steps chosen on PET-OMat-S v1.0.0, corrected to them), in the DFT code, 3 runs (157 atoms): 1,014 to 2,451 s each on 8 vCPUs (Intel Xeon).", "r²SCAN+rVV10 points of a first look at a cluster (first steps chosen on PET-MAD-S v1.6.0, corrected to them), in the DFT code, 7 runs (157 atoms): 557 to 1,503 s each on 8 vCPUs (AMD EPYC, Intel Xeon).", "r²SCAN+rVV10 points that relax a cluster (first steps chosen on PET-MAD-S v1.6.0, corrected to them), in the DFT code, 4 runs (157 atoms): 351 to 686 s each on 8 vCPUs (Intel Xeon).", "r²SCAN+rVV10 points that relax a cluster, in the DFT code, 4 runs (157 atoms): 101 to 341 s each on 8 vCPUs (Intel Xeon).", "r²SCAN+rVV10 points that relax a cluster, with the search for lower states (first steps chosen on PET-MAD-S v1.6.0, corrected to them), in the DFT code, 2 runs (157 atoms): 4,283 to 5,728 s each on 16 vCPUs (Intel Xeon).", "r²SCAN+rVV10 points that relax a cluster, with the search for lower states, in the DFT code, 2 runs (157 atoms): 840 to 1,586 s each on 16 vCPUs (AMD EPYC, Intel Xeon).", "PBEsol points that relax a cluster, with the search for lower states (first steps chosen on PET-MAD-S v1.6.0, corrected to them), in the DFT code (157 atoms): 645 s on 16 vCPUs (AMD EPYC).", "rev-vdW-DF2 points that relax a cluster, with the search for lower states (first steps chosen on PET-MAD-S v1.6.0, corrected to them), in the DFT code (157 atoms): 733 s on 16 vCPUs (AMD EPYC).", "r²SCAN+rVV10 single points of a cluster lifted off its slab, with the search for lower states, in the DFT code, 2 runs (3 atoms): 210 to 444 s each on 8 vCPUs (Intel Xeon).", "PBEsol points that relax a cluster, with the search for lower states, in the DFT code (157 atoms): 1,647 s on 16 vCPUs (Intel Xeon).", "rev-vdW-DF2 points that relax a cluster, with the search for lower states, in the DFT code (157 atoms): 809 s on 16 vCPUs (AMD EPYC)."]}